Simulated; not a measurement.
{"film": "amorphous InGaZnO₄ of low density (5.24 g/cm³)", "defect": "one H in an oxygen vacancy", "series": "Single H atoms in oxygen vacancies in amorphous InGaZnO₄ of low density (5.24 g/cm³), from site to site", "method": "Plane-wave PAW DFT in our DFT code, at the one k-point (¼, ¼, ¼) and at the film's own fixed lattice. r²SCAN found the structures, with the middle of a smooth cutoff at 330 eV in the searches and then at 540 eV. HSE06, DD-PBE0 and HISS are single points at those structures, at 510 eV. DD-PBE0 has 1/ε∞ = 0.307 of exact exchange, by the film's calculated ε∞, and HISS is a double range-separated hybrid. An even number of electrons was relaxed without spin, and then tested for a lower magnetic state in r²SCAN, but in the hybrids only at saddles with a narrow gap. \"HSE06, relaxed\" is no single point, but has each structure converged again in HSE06. At each charge DFT relaxed starting structures about the site, and for a full shell that stayed there a learned potential proposed more. The lowest form at the site was taken, which needn't be the lowest in the cell. Where hops were searched, it then settled, step by step, into any lower minimum that it reaches with its electrons kept, either over less than 0.2 eV or, if that minimum is no hop away, by a way no higher than its lowest hop. Values are for the settled form unless they say otherwise. Only forms with the H on metal were searched, and a hydroxyl beside trapped electrons may lie lower. Further electrons count as the defect's if a metal within 4.2 Å of the H has a good share of them, so their trap may be a new bond beside it. Some starts at −1 moved metals or an O by 1 to 3 Å to make room for one, and how fast such a form arises is unknown. The learned potential followed up only the first round of those starts, and only where that gave a new or lower form. A hop moves an O or H by over 1.5 Å to another site, or changes what an H is bonded to. It keeps any trapped electrons at every minimum and saddle on its way, and in r²SCAN has a barrier back of at least 0.15 eV. Its barrier is r²SCAN's highest saddle over the start, with no zero-point energy or correction for images. Where it has several, those within 0.1 eV of that one were tested too, and some lower ones, as where its prefactor is large. Its rate adds the waiting time over any of them that lengthens the wait by a quarter or more in some method. An untested one may still be the slowest. A rate is along that one way, and counts no time in any minimum but the start. A hop's end may fall further. A single hop may be undone, so these aren't the activation energies of diffusion. Climbing-image nudged elastic bands (NEBs) ran towards the likeliest neighbouring minima. A saddle was sought at each hump, and any that converged was relaxed down both sides, until saddles, or NEBs with no hump, joined the two ends, or a few rounds had run. The lowest hops found are given, with each sort of end in turn. Rates are from harmonic transition-state theory with quantum modes and no thermal expansion, times Skodje and Truhlar's tunnelling factor for a parabolic barrier. A prefactor is one saddle's rate divided by exp(−barrier/kT), so it includes the zero-point energy, which the barrier leaves out. Every method's rate has r²SCAN's prefactor, in which any other mode within 15 cm⁻¹ of zero counts as 15. The modes are the whole cell's, at the lower cutoff. Structures and charges are r²SCAN's. In, Ga and Zn count as bonded to O within 2.65, 2.35 and 2.5 Å, and to H within 2.45, 2.2 and 2.25. A bond to O is broken or made if it passes that by 0.15 Å on both sides. Coordinates are in Å from the O, the vacant site, the H or the middle of two H.", "film's_making": "The film is modelled by 8 cubic, periodic and stoichiometric cells of 168 atoms, with no surface and no hydrogen of their own. A learned potential cooled each from a melt, at 10 K/ps from 1,900 to 700 K, in a swollen box that it then released, which left it less dense, with wider voids. r²SCAN relaxed the cells to zero pressure, though a cube keeps a shear stress of about 1 GPa, and aged them: it put a vacancy (neutral, and +2) or a proton at each O, or a hydride beside each metal atom, relaxed, undid that and relaxed again, and kept any form that was over 0.04 eV lower with no O–O or metal–metal bond. A wider search can still find lower ones. A sputtered or ALD film isn't made so, and its structure may differ.", "known_errors": "At 34 sites r²SCAN's search was repeated with twice the effort and another seed. Of their 50 lowest barriers, 37 stayed within 0.05 eV. The rest moved by a median of 24%, and three several-fold, mostly as the defect began in another form. At the full cutoff and with opposite finite differences, 12 hops' r²SCAN prefactors moved by 0.08 of a decade (root mean square; 20%), but the harmonic approximation itself wasn't tested. Converged again in cells eight times as large, in r²SCAN at the lower cutoff, 61 barriers moved by 0.10 eV (root mean square; 12% of their mean), and most where the defect rearranges the film widely. Nine more had saddles whose filled level lay over r²SCAN's conduction edge or within 0.3 eV of it, and at least four of those ionised. Even with their electrons kept at the defect, the nine fell by 25% on average (17% in HSE06 at those structures), and two by over 75%. At the same structures, 31 r²SCAN barriers differed in VASP by 0.05 eV (root mean square; 6%). Against the RPA at the same structures, 36 barriers of defects with H were on average 12% lower in r²SCAN, and 7 to 8% in HSE06 and DD-PBE0, while HISS's scattered by 12%. For 24 of bare vacancies, the root mean square difference was 5% in HSE06 and DD-PBE0, 10% in r²SCAN and 14% in HISS.", "lab_check": "We found no measured barrier or rate that is known to be this defect's, so these values are unchecked. Models of films' anneals and transistors' drift that were built on like calculations have missed their tests against measurements.", "cell": {"atoms": "In24 Ga24 Zn24 O96", "side_Å": 13.43, "film's_density_g/cm³": 5.24}, "site": "cell 7, site 102 (In2GaZn), an O that was chosen at random, apart from its cell's others", "charges": [{"charge": "+1", "start": {"vacant_O_site_in_the_perfect_film": {"its_metals_(and_how_many_O_each_has)": "Ga at 1.89 Å (4 O), Zn at 1.96 Å (4 O), In at 2.21 Å (4 O), In at 2.31 Å (6 O)", "Bader_charge_e": -1.3, "electron's_potential_energy_over_the_mean_at_O_eV": -0.75}, "hydrogen_is": "H on metal", "hydrogen": [{"nearest_O_Å": 2.556, "its_metals": "Ga at 1.60 Å (3 O), Zn at 1.90 Å (4 O)", "Bader_charge_e": -0.44}]}, "search": "54 relaxations at neighbouring places, 30 NEBs and 40 saddles", "ionising": "It can give electrons to the conduction band, as it becomes a hydroxyl. In r²SCAN the lowest such way found has its top 1.88 eV over the start. That is only an upper bound, and has no rate, since the band lies well over its true edge at this k-point.", "hops": [{"hop": "H moves among the metals", "saddles_on_the_way": 3, "H_moves_Å": [3.91], "film's_change": {"furthest_move": "Zn by 1.08 Å", "move_over_0.5_Å": "1 Zn, 3 O, 1 In and 1 Ga", "bonds_broken": "1 In–O and 2 Zn–O", "bonds_made": "1 In–O and 1 Ga–O"}, "saddle": {"its_unstable_mode_moves_most": "H", "hydrogen": [{"nearest_O_Å": 2.377, "its_metals": "Zn at 1.60 Å (3 O), In at 2.34 Å (5 O)", "Bader_charge_e": -0.44}], "atoms_within_3.5_Å_of_the_moving_H_xyz": "H 0.00 0.00 0.00; Zn -0.26 -1.35 0.81; In 1.56 1.74 -0.14; O 2.13 -0.13 -1.05; O -2.03 0.29 1.31; In -2.45 0.79 -0.73; In 0.78 -0.05 -2.70; O 1.46 -2.30 1.03; O -1.56 0.02 -2.48; O 0.84 1.96 -2.09; O 0.46 2.52 1.55; Ga -1.08 1.66 2.26; Ga 2.78 -1.43 0.05; O -1.62 -2.46 1.45; O -1.84 2.79 -0.62", "imaginary_wavenumber_cm⁻¹": 136}, "end": {"hydrogen_is": "H on metal", "hydrogen": [{"nearest_O_Å": 2.571, "its_metals": "Zn at 1.55 Å (2 O), In at 2.37 Å (6 O)", "Bader_charge_e": -0.38}]}, "end_over_the_start_eV": {"r²SCAN": 0.25, "HSE06": 0.22, "DD-PBE0": 0.25, "HISS": 0.25, "HSE06, relaxed": 0.22}, "barrier_eV": {"r²SCAN": 0.69, "HSE06": 0.73, "DD-PBE0": 0.76, "HISS": 0.8, "HSE06, relaxed": 0.73}, "barrier's_range_across_methods": {"eV": 0.11, "percent_of_their_mean": 15}, "zero-point_change_eV": -0.04, "rates": {"100 °C": {"prefactor_THz": 37.0, "log10_of_the_rate_per_second": {"r²SCAN": 4.2, "HSE06": 3.7, "DD-PBE0": 3.3, "HISS": 2.7, "HSE06, relaxed": 3.7}, "range_in_decades": 1.5, "H's_rate_over_D's": 1.3}, "250 °C": {"prefactor_THz": 31.0, "log10_of_the_rate_per_second": {"r²SCAN": 6.8, "HSE06": 6.4, "DD-PBE0": 6.2, "HISS": 5.8, "HSE06, relaxed": 6.5}, "range_in_decades": 1.1, "H's_rate_over_D's": 1.2}, "400 °C": {"prefactor_THz": 29.0, "log10_of_the_rate_per_second": {"r²SCAN": 8.3, "HSE06": 8.0, "DD-PBE0": 7.8, "HISS": 7.5, "HSE06, relaxed": 8.0}, "range_in_decades": 0.8, "H's_rate_over_D's": 1.2}}}, {"hop": "from H on metal to a hydroxyl", "saddles_on_the_way": 1, "H_moves_Å": [2.85], "film's_change": {"furthest_move": "Zn by 0.93 Å", "move_over_0.5_Å": "1 Zn and 1 O", "bonds_broken": "2 Zn–O"}, "saddle": {"its_unstable_mode_moves_most": "H", "hydrogen": [{"nearest_O_Å": 1.432, "next_O_Å": 2.71, "between_those_O_Å": 3.27, "nearest_O's_metals": "In at 2.00 Å (4 O), In at 2.09 Å (5 O)", "its_metals": "Ga at 1.74 Å (3 O), Zn at 1.94 Å (3 O)", "Bader_charge_e": -0.1}], "atoms_within_3.5_Å_of_the_moving_H_xyz": "H 0.00 0.00 0.00; O -1.16 -0.44 -0.72; Ga 0.54 1.21 1.13; Zn 1.12 -1.56 -0.33; O -1.04 2.18 1.22; O -0.23 -2.75 0.23; In -2.14 -1.80 0.54; In -1.61 0.50 -2.42; O 1.88 2.37 0.39; O 2.44 -0.63 -1.78; O 1.03 1.06 2.92; O -0.73 2.40 -2.19; In 2.74 1.52 -1.34; Zn -2.50 1.13 2.07", "imaginary_wavenumber_cm⁻¹": 1125}, "end": {"hydrogen_is": "a hydroxyl", "hydrogen": [{"nearest_O_Å": 0.985, "next_O_Å": 1.84, "between_those_O_Å": 2.79, "nearest_O's_metals": "In at 2.05 Å (4 O), In at 2.15 Å (5 O)", "Bader_charge_e": 0.61}], "trapped_electrons": {"of_the_highest_filled_level": "Zn with 2 O has 22% (and gains 0.50 e), Ga with 3 O has 20% (and gains 0.66 e)", "closest_of_those_metals": "Zn–Ga at 2.49 Å, against 3.42 in the perfect film"}}, "end_over_the_start_eV": {"r²SCAN": -0.36, "HSE06": -0.41, "DD-PBE0": -0.4, "HISS": -0.38, "HSE06, relaxed": -0.41}, "barrier_eV": {"r²SCAN": 0.87, "HSE06": 0.93, "DD-PBE0": 1.0, "HISS": 1.13, "HSE06, relaxed": 0.89}, "barrier's_range_across_methods": {"eV": 0.26, "percent_of_their_mean": 27}, "zero-point_change_eV": -0.09, "rates": {"100 °C": {"prefactor_THz": 2100.0, "log10_of_the_rate_per_second": {"r²SCAN": 3.6, "HSE06": 2.7, "DD-PBE0": 1.8, "HISS": 0.0, "HSE06, relaxed": 3.3}, "range_in_decades": 3.5, "H's_rate_over_D's": 3.2}, "250 °C": {"prefactor_THz": 780.0, "log10_of_the_rate_per_second": {"r²SCAN": 6.5, "HSE06": 5.9, "DD-PBE0": 5.3, "HISS": 4.0, "HSE06, relaxed": 6.3}, "range_in_decades": 2.5, "H's_rate_over_D's": 2.1}, "400 °C": {"prefactor_THz": 530.0, "log10_of_the_rate_per_second": {"r²SCAN": 8.2, "HSE06": 7.7, "DD-PBE0": 7.2, "HISS": 6.2, "HSE06, relaxed": 8.0}, "range_in_decades": 2.0, "H's_rate_over_D's": 1.8}}}, {"hop": "from H on metal to a hydroxyl", "saddles_on_the_way": 2, "H_moves_Å": [2.01], "film's_change": {"furthest_move": "O by 1.90 Å", "move_over_0.5_Å": "2 O, 2 Zn and 2 Ga", "bonds_broken": "1 Ga–O and 2 Zn–O", "bonds_made": "2 Ga–O and 1 Zn–O"}, "saddle": {"its_unstable_mode_moves_most": "H", "hydrogen": [{"nearest_O_Å": 1.331, "next_O_Å": 2.79, "between_those_O_Å": 3.88, "nearest_O's_metals": "Ga at 1.95 Å (5 O), Zn at 1.97 Å (4 O), In at 2.14 Å (5 O)", "its_metals": "Ga at 1.81 Å (3 O), Zn at 2.20 Å (4 O)", "Bader_charge_e": 0.1}], "atoms_within_3.5_Å_of_the_moving_H_xyz": "H 0.00 0.00 0.00; O -0.42 -1.26 -0.04; Ga 0.20 1.80 0.12; Zn 0.36 -1.15 -1.84; In -2.52 -1.04 -0.40; O 0.68 1.89 1.94; O -1.55 -0.56 -2.35; Ga -0.43 -2.77 1.21; O -1.35 2.85 0.10; O 1.42 -2.55 1.42; O 1.54 2.93 -0.76; O 1.99 -2.37 -1.45; O 1.76 -0.23 -2.97", "imaginary_wavenumber_cm⁻¹": 1272}, "end": {"hydrogen_is": "a hydroxyl", "hydrogen": [{"nearest_O_Å": 0.975, "next_O_Å": 2.26, "between_those_O_Å": 3.16, "nearest_O's_metals": "Ga at 2.01 Å (5 O), Zn at 2.15 Å (4 O), In at 2.23 Å (5 O)", "Bader_charge_e": 0.61}], "trapped_electrons": {"of_the_highest_filled_level": "Ga with 3 O has 22% (and gains 0.71 e), Zn with 4 O has 18% (and gains 0.37 e)", "closest_of_those_metals": "Ga–Zn at 2.55 Å, against 3.42 in the perfect film"}}, "end_over_the_start_eV": {"r²SCAN": 0.13, "HSE06": 0.12, "DD-PBE0": 0.19, "HISS": 0.33, "HSE06, relaxed": 0.11}, "barrier_eV": {"r²SCAN": 1.15, "HSE06": 1.26, "DD-PBE0": 1.38, "HISS": 1.61, "HSE06, relaxed": 1.25}, "barrier's_range_across_methods": {"eV": 0.46, "percent_of_their_mean": 35}, "zero-point_change_eV": -0.14, "rates": {"100 °C": {"prefactor_THz": 9000.0, "log10_of_the_rate_per_second": {"r²SCAN": 0.4, "HSE06": -1.0, "DD-PBE0": -2.7, "HISS": -5.8, "HSE06, relaxed": -1.0}, "range_in_decades": 6.2, "H's_rate_over_D's": 4.3}, "250 °C": {"prefactor_THz": 2000.0, "log10_of_the_rate_per_second": {"r²SCAN": 4.2, "HSE06": 3.2, "DD-PBE0": 2.0, "HISS": -0.2, "HSE06, relaxed": 3.2}, "range_in_decades": 4.4, "H's_rate_over_D's": 2.3}, "400 °C": {"prefactor_THz": 1200.0, "log10_of_the_rate_per_second": {"r²SCAN": 6.5, "HSE06": 5.7, "DD-PBE0": 4.7, "HISS": 3.0, "HSE06, relaxed": 5.7}, "range_in_decades": 3.5, "H's_rate_over_D's": 1.9}}, "notes": ["Its prefactor is unusually large, as the modes are much softer at the saddle. The harmonic rate may be too high, or another of its saddles may limit it."]}]}], "note_on_the_runs": "A run of rough relaxations has up to four, with the time of all and the steps of the longest.", "run_times": ["rough r²SCAN relaxations of a search, in our DFT code, 18 runs (168 atoms): 312 to 720 s each on 8 vCPUs (AMD EPYC).", "rough r²SCAN bands, with their saddles and descents, in our DFT code, 30 runs (168 atoms): 219 to 2,440 s each on 8 vCPUs (AMD EPYC).", "r²SCAN saddle search and single point, in our DFT code, 4 runs (168 atoms): 346 to 471 s each on 8 vCPUs (AMD EPYC).", "single points in HSE06, DD-PBE0, HISS, with the search for lower states, in our DFT code, 6 runs (168 atoms): 40 to 59 s each on one H200.", "HSE06 saddle search and single point, in our DFT code, 3 runs (168 atoms): 31 to 63 s each on one H200.", "r²SCAN relaxation and single point, in our DFT code, 3 runs (168 atoms): 292 to 347 s each on 8 vCPUs (AMD EPYC).", "HSE06 relaxation and single point, in our DFT code, 3 runs (168 atoms): 24 to 32 s each on one H200.", "the whole cell's rough r²SCAN force constants, by finite differences, in our DFT code, 4 runs (168 atoms): 170 to 178 s each on one H200."]}